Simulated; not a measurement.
{"material": "Fm-3m CaO(100) on Pnna GeAsSe(001)", "family": "junctions of semiconductors and insulators", "design": {"substrate": "GeAsSe", "film": "CaO", "fit": 1}, "method": "One abrupt interface between two stoichiometric slabs in vacuum, at 0 K, with the film strained to the substrate. Indices are on the axes of each space group's standard setting. Each crystal was relaxed beforehand in r²SCAN+rVV10 in VASP. The learned potential PET-MAD ranked its faces and endings, and with D3 chose the arrangement, and but for magnetic metals and some other magnets set the film's thinning and inner displacements and each slab's far face, which DFT holds as they are. r²SCAN+rVV10 in our DFT code (PAW, 480 eV, dipole correction) relaxed up to 6 Å on each side of the interface, and the same atoms of each slab alone, for up to three pairs of endings. The values are those of the pair with the highest work of separation less the cost of its two cuts, which is the potential's less what the bare slabs gain in DFT. Band edges are those of the unstrained bulk crystals in HSE06, plus any spin–orbit shift from r²SCAN in VASP, lined up by the atoms' potentials in each slab's middle, and followed to the interface along any field there.", "check_against_measurements": {"summary": "The valence offsets were compared with published measurements on 103 pairs, whatever face was measured, and the conduction offsets on 40, many of them derived from measured gaps. They were 0.91 and 0.93 eV off (root mean square). Half of the valence offsets were within 0.38 eV, but 19 missed by over 1 eV, and the worst by 3.9 eV. Sorted afterwards, those with a face that is said to be made neutral by a partly filled plane, or with a warning of a field, did no better than predicting no change, and those with a gap of over 6 eV were about 1.2 eV off. The work and the dipole are unchecked. About a fifth of the library was added after this comparison: most of its magnets, ordered alloys and semimetals, every crystal of over 24 atoms, and those with Pr, Nd or a noble gas.", "properties": {"valence offset": {"bar": "missed, with a mean error in a change of 0.92 eV, against a bar of 0.35 and 1.76 for predicting no change", "least_change_taken_as_resolved": "0.95 eV"}, "conduction offset": {"bar": "missed, with a mean error in a change of 0.70 eV, against a bar of 0.35 and 1.42 for predicting no change", "least_change_taken_as_resolved": "0.95 eV"}}}, "known_limit": "Our DFT code often warns that a k-mesh, which is shifted off Γ, lacks the crystal's symmetry. For 107 bulk crystals with that warning, the HSE06 gaps were within 0.1 eV of VASP's. Its effect on the slabs is untested.", "warnings": ["Nothing tests how far the two crystals would react in time, or whether this interface could be grown. Other faces, endings or oxygen contents can give very different values."], "substrate": {"formula": "GeAsSe", "space_group": "Pnna", "lattice_lengths_A": [5.091, 10.189, 11.843], "face": "(001)", "cells_in_the_ending": 1, "outer_planes_before_relaxing": "As₂Se₂, Ge₃ at 1.6 Å, Ge at 1.8 Å", "on_the_relaxed_bare_face": "each element's outermost atom lies at a depth of 0.0 Å for Se, 0.3 Å for As and 1.5 Å for Ge", "hse06_gap_eV": 2.28, "r2scan_rvv10_gap_without_spin_orbit_coupling_eV": 1.83, "spin_orbit_coupling_included": true, "bare_ionisation_energy_eV": 6.04, "bare_electron_affinity_eV": 3.76}, "film": {"formula": "CaO", "space_group": "Fm-3m", "lattice_lengths_A": [4.793, 4.793, 4.793], "face": "(100)", "cells_in_the_ending": 1, "outer_planes_before_relaxing": "CaO, CaO at 2.4 Å", "on_the_relaxed_bare_face": "each element's outermost atom lies at a depth of 0.0 Å for Ca and 0.0 Å for O", "note": "The lattice lengths are the unstrained crystal's, and the bare levels the strained film's.", "hse06_gap_eV": 5.31, "r2scan_rvv10_gap_without_spin_orbit_coupling_eV": 4.16, "spin_orbit_coupling_included": false, "bare_ionisation_energy_eV": 5.21, "bare_electron_affinity_eV": -0.1}, "fit": "9 cells of CaO(100) on 2 of GeAsSe(001), with [01-1] along [100], in 103.7 Å² and 240 atoms; the film is strained by +0.2% and +0.1% in the plane and +0.2% along its normal", "values": {"valence_offset_eV": 0.35, "conduction_offset_eV": 3.39, "work_of_separation_J_per_m2": 0.35, "shortest_distance_across_A": 2.99, "interface_dipole_eV": -0.48, "alignment": "staggered (type II), with the lower conduction edge in GeAsSe and the higher valence edge in CaO"}, "standard_errors": {}, "definitions": {"valence_offset_eV": "The film's valence edge less the substrate's.", "conduction_offset_eV": "The film's conduction edge less the substrate's.", "work_of_separation_J_per_m2": "The energy to part the interface into two relaxed slabs, with the film still strained.", "shortest_distance_across_A": "The shortest distance between an atom of the substrate and one of the film.", "interface_dipole_eV": "How far joining raises the film's levels against the substrate's, from where a common vacuum level puts them."}, "search": ["the learned potential PET-MAD, with D3's dispersion, relaxed 32 placings, and has a work of separation of 0.48 J/m² for this one", "GeAsSe ends, before relaxing and in one cell of its face, in As₂Se₂, Ge₃ at 1.6 Å, Ge at 1.8 Å", "CaO ends, before relaxing and in one cell of its face, in CaO, CaO at 2.4 Å"], "other_endings": [], "bonding": "shortest distance across 2.99 Å (O–Se, the film's atom first); contacts within 1.17 times their covalent radii and 0.7 Å of both atoms' shortest: Ca–As 1.9 per nm² at 3.29–3.40 Å, Ca–Se 2.9 per nm² at 3.31–3.41 Å", "structure": {"cell_A": [[10.182, 0.0, 0.0], [0.0, 10.189, 0.0], [0.0, 0.0, 56.0]], "symbols": "Se Se As As Ge Ge Ge Ge As As Se Se Se Se As As Ge Ge Ge Ge As As Se Se Se Se As As Ge Ge Ge Ge As As Se Se Se Se As As Ge Ge Ge Ge As As Se Se Se Se As As Ge Ge Ge Ge As As Se Se Se Se As As Ge Ge Ge Ge As As Se Se Se Se As As Ge Ge Ge Ge As As Se Se Se Se As As Ge Ge Ge Ge As As Se Se Ca O Ca O Ca O Ca O Ca O Ca O Ca O Ca O Ca O Ca O Ca O Ca O Ca O Ca O Ca O Ca O Ca O Ca O Ca O Ca O Ca O Ca O Ca O Ca O Ca O Ca O Ca O Ca O Ca O Ca O Ca O Ca O Ca O Ca O Ca O Ca O Ca O Ca O Ca O Ca O Ca O Ca O Ca O Ca O Ca O Ca O Ca O Ca O Ca O Ca O Ca O Ca O Ca O Ca O Ca O Ca O Ca O Ca O Ca O Ca O Ca O Ca O Ca O Ca O Ca O Ca O Ca O Ca O Ca O Ca O Ca O Ca O", "substrate_atoms": 96, "positions_from_the_learned_potential_A": [[4.74, 1.58, 7.57], [2.9, 8.61, 7.57], [0.4, 5.96, 7.85], [2.15, 4.23, 7.85], [3.82, 10.19, 9.05], [1.52, 7.64, 9.25], [1.03, 2.56, 9.25], [3.82, 5.1, 9.45], [0.41, 9.31, 10.65], [2.15, 0.88, 10.65], [4.72, 3.49, 10.93], [2.92, 6.7, 10.93], [0.36, 6.69, 13.55], [2.18, 3.5, 13.55], [4.69, 0.87, 13.78], [2.95, 9.32, 13.78], [1.27, 5.09, 15.03], [3.6, 2.55, 15.21], [4.04, 7.64, 15.21], [1.27, 0.0, 15.39], [4.69, 4.22, 16.64], [2.95, 5.97, 16.64], [0.36, 8.6, 16.87], [2.18, 1.59, 16.87], [4.73, 1.59, 19.47], [2.91, 8.6, 19.47], [0.4, 5.97, 19.71], [2.15, 4.22, 19.71], [3.82, 0.0, 20.96], [1.5, 7.64, 21.13], [1.05, 2.55, 21.13], [3.82, 5.09, 21.31], [0.4, 9.32, 22.56], [2.15, 0.87, 22.56], [4.73, 3.5, 22.79], [2.91, 6.69, 22.79], [0.42, 6.67, 25.45], [2.23, 3.55, 25.48], [4.69, 0.88, 25.64], [2.93, 9.32, 25.67], [1.28, 5.09, 26.98], [3.64, 2.54, 27.1], [4.01, 7.66, 27.12], [1.23, 0.04, 27.2], [4.73, 4.21, 28.55], [2.97, 5.96, 28.56], [0.33, 8.66, 28.75], [2.16, 1.6, 28.74], [9.83, 1.58, 7.57], [7.99, 8.61, 7.57], [5.49, 5.96, 7.85], [7.24, 4.23, 7.85], [8.91, 10.19, 9.05], [6.61, 7.64, 9.25], [6.12, 2.56, 9.25], [8.91, 5.1, 9.45], [5.5, 9.31, 10.65], [7.24, 0.88, 10.65], [9.81, 3.49, 10.93], [8.02, 6.7, 10.93], [5.46, 6.69, 13.55], [7.27, 3.5, 13.55], [9.78, 0.87, 13.78], [8.04, 9.32, 13.78], [6.36, 5.09, 15.03], [8.69, 2.55, 15.21], [9.13, 7.64, 15.21], [6.36, 0.0, 15.39], [9.78, 4.22, 16.64], [8.04, 5.97, 16.64], [5.46, 8.6, 16.87], [7.27, 1.59, 16.87], [9.82, 1.59, 19.47], [8.0, 8.6, 19.47], [5.49, 5.97, 19.71], [7.24, 4.22, 19.71], [8.91, 0.0, 20.96], [6.59, 7.64, 21.13], [6.14, 2.55, 21.13], [8.91, 5.09, 21.31], [5.49, 9.32, 22.56], [7.24, 0.87, 22.56], [9.82, 3.5, 22.79], [8.0, 6.69, 22.79], [5.39, 6.68, 25.45], [7.23, 3.54, 25.41], [9.78, 0.92, 25.59], [8.06, 9.32, 25.57], [6.35, 5.11, 26.92], [8.67, 2.56, 27.03], [9.14, 7.67, 27.03], [6.41, 10.18, 27.17], [9.73, 4.21, 28.5], [8.03, 6.02, 28.48], [5.51, 8.63, 28.72], [7.36, 1.51, 28.74], [7.52, 8.35, 48.43], [5.82, 10.05, 48.4], [5.82, 10.06, 46.07], [7.52, 8.36, 46.06], [7.52, 8.36, 43.68], [5.82, 10.06, 43.68], [5.82, 10.06, 41.28], [7.52, 8.36, 41.28], [7.52, 8.36, 38.88], [5.82, 10.06, 38.88], [5.82, 10.06, 36.48], [7.52, 8.36, 36.48], [7.52, 8.36, 34.07], [5.82, 10.05, 34.11], [5.81, 10.05, 31.7], [7.52, 8.36, 31.79], [0.73, 8.35, 48.43], [9.21, 10.05, 48.4], [9.21, 10.06, 46.07], [0.73, 8.36, 46.06], [0.73, 8.36, 43.68], [9.21, 10.06, 43.68], [9.21, 10.06, 41.28], [0.73, 8.36, 41.28], [0.73, 8.36, 38.88], [9.21, 10.06, 38.88], [9.21, 10.06, 36.48], [0.73, 8.36, 36.48], [0.73, 8.36, 34.08], [9.21, 10.05, 34.11], [9.21, 10.05, 31.65], [0.73, 8.36, 31.8], [4.12, 8.35, 48.43], [2.42, 10.05, 48.4], [2.43, 10.06, 46.07], [4.12, 8.36, 46.06], [4.12, 8.36, 43.68], [2.42, 10.06, 43.68], [2.42, 10.06, 41.28], [4.12, 8.36, 41.28], [4.12, 8.36, 38.88], [2.42, 10.06, 38.88], [2.42, 10.06, 36.48], [4.12, 8.36, 36.48], [4.12, 8.35, 34.08], [2.43, 10.06, 34.11], [2.44, 10.06, 31.68], [4.11, 8.35, 31.8], [7.52, 4.96, 48.43], [5.82, 6.66, 48.4], [5.82, 6.66, 46.07], [7.52, 4.96, 46.06], [7.52, 4.96, 43.68], [5.82, 6.66, 43.68], [5.82, 6.66, 41.28], [7.52, 4.96, 41.28], [7.52, 4.96, 38.88], [5.82, 6.66, 38.88], [5.82, 6.66, 36.48], [7.52, 4.96, 36.48], [7.51, 4.95, 34.07], [5.82, 6.66, 34.1], [5.83, 6.67, 31.69], [7.52, 4.95, 31.78], [0.73, 4.96, 48.43], [9.21, 6.66, 48.4], [9.21, 6.66, 46.07], [0.73, 4.96, 46.06], [0.73, 4.96, 43.68], [9.21, 6.66, 43.68], [9.21, 6.66, 41.28], [0.73, 4.96, 41.28], [0.73, 4.96, 38.88], [9.21, 6.66, 38.88], [9.21, 6.66, 36.48], [0.73, 4.96, 36.48], [0.73, 4.96, 34.08], [9.21, 6.66, 34.1], [9.2, 6.66, 31.71], [0.73, 4.96, 31.78], [4.12, 4.96, 48.43], [2.42, 6.66, 48.4], [2.43, 6.66, 46.07], [4.12, 4.96, 46.06], [4.12, 4.96, 43.68], [2.42, 6.66, 43.68], [2.42, 6.66, 41.28], [4.12, 4.96, 41.28], [4.12, 4.96, 38.88], [2.42, 6.66, 38.88], [2.42, 6.66, 36.48], [4.12, 4.96, 36.48], [4.12, 4.96, 34.07], [2.42, 6.65, 34.12], [2.42, 6.66, 31.7], [4.12, 4.96, 31.78], [7.52, 1.56, 48.43], [5.82, 3.26, 48.4], [5.82, 3.26, 46.07], [7.52, 1.56, 46.06], [7.52, 1.57, 43.68], [5.82, 3.26, 43.68], [5.82, 3.26, 41.28], [7.52, 1.57, 41.28], [7.52, 1.57, 38.88], [5.82, 3.26, 38.88], [5.82, 3.26, 36.48], [7.52, 1.57, 36.48], [7.52, 1.56, 34.08], [5.82, 3.27, 34.11], [5.82, 3.25, 31.68], [7.52, 1.57, 31.81], [0.73, 1.56, 48.43], [9.21, 3.26, 48.4], [9.21, 3.26, 46.07], [0.73, 1.56, 46.06], [0.73, 1.57, 43.68], [9.21, 3.26, 43.68], [9.21, 3.26, 41.28], [0.73, 1.57, 41.28], [0.73, 1.57, 38.88], [9.21, 3.26, 38.88], [9.21, 3.26, 36.48], [0.73, 1.57, 36.48], [0.72, 1.55, 34.07], [9.22, 3.27, 34.11], [9.22, 3.26, 31.7], [0.72, 1.55, 31.79], [4.12, 1.56, 48.43], [2.42, 3.26, 48.4], [2.43, 3.26, 46.07], [4.12, 1.56, 46.06], [4.12, 1.57, 43.68], [2.42, 3.26, 43.68], [2.42, 3.26, 41.28], [4.12, 1.57, 41.28], [4.12, 1.57, 38.88], [2.42, 3.26, 38.88], [2.42, 3.26, 36.48], [4.12, 1.57, 36.48], [4.12, 1.56, 34.08], [2.42, 3.26, 34.1], [2.42, 3.26, 31.71], [4.13, 1.57, 31.79]], "relaxed_positions_A": [[4.74, 1.58, 7.57], [2.9, 8.61, 7.57], [0.4, 5.96, 7.85], [2.15, 4.23, 7.85], [3.82, 10.19, 9.05], [1.52, 7.64, 9.25], [1.03, 2.56, 9.25], [3.82, 5.1, 9.45], [0.41, 9.31, 10.65], [2.15, 0.88, 10.65], [4.72, 3.49, 10.93], [2.92, 6.7, 10.93], [0.36, 6.69, 13.55], [2.18, 3.5, 13.55], [4.69, 0.87, 13.78], [2.95, 9.32, 13.78], [1.27, 5.09, 15.03], [3.6, 2.55, 15.21], [4.04, 7.64, 15.21], [1.27, 0.0, 15.39], [4.69, 4.22, 16.64], [2.95, 5.97, 16.64], [0.36, 8.6, 16.87], [2.18, 1.59, 16.87], [4.73, 1.59, 19.47], [2.91, 8.6, 19.47], [0.4, 5.97, 19.71], [2.15, 4.22, 19.71], [3.82, 0.0, 20.96], [1.5, 7.64, 21.13], [1.05, 2.55, 21.13], [3.82, 5.09, 21.31], [0.4, 9.32, 22.56], [2.15, 0.87, 22.56], [4.73, 3.5, 22.79], [2.91, 6.69, 22.79], [0.43, 6.68, 25.44], [2.22, 3.49, 25.46], [4.7, 0.86, 25.67], [2.94, 9.32, 25.69], [1.29, 5.08, 26.94], [3.63, 2.53, 27.12], [4.02, 7.65, 27.13], [1.24, 0.02, 27.25], [4.72, 4.22, 28.55], [2.96, 5.94, 28.55], [0.33, 8.63, 28.78], [2.17, 1.59, 28.76], [9.83, 1.58, 7.57], [7.99, 8.61, 7.57], [5.49, 5.96, 7.85], [7.24, 4.23, 7.85], [8.91, 10.19, 9.05], [6.61, 7.64, 9.25], [6.12, 2.56, 9.25], [8.91, 5.1, 9.45], [5.5, 9.31, 10.65], [7.24, 0.88, 10.65], [9.81, 3.49, 10.93], [8.02, 6.7, 10.93], [5.46, 6.69, 13.55], [7.27, 3.5, 13.55], [9.78, 0.87, 13.78], [8.04, 9.32, 13.78], [6.36, 5.09, 15.03], [8.69, 2.55, 15.21], [9.13, 7.64, 15.21], [6.36, 0.0, 15.39], [9.78, 4.22, 16.64], [8.04, 5.97, 16.64], [5.46, 8.6, 16.87], [7.27, 1.59, 16.87], [9.82, 1.59, 19.47], [8.0, 8.6, 19.47], [5.49, 5.97, 19.71], [7.24, 4.22, 19.71], [8.91, 0.0, 20.96], [6.59, 7.64, 21.13], [6.14, 2.55, 21.13], [8.91, 5.09, 21.31], [5.49, 9.32, 22.56], [7.24, 0.87, 22.56], [9.82, 3.5, 22.79], [8.0, 6.69, 22.79], [5.43, 6.7, 25.46], [7.22, 3.51, 25.42], [9.78, 0.89, 25.61], [8.07, 9.31, 25.6], [6.35, 5.1, 26.92], [8.67, 2.54, 27.05], [9.16, 7.65, 27.06], [6.42, 10.17, 27.22], [9.76, 4.21, 28.49], [8.05, 5.98, 28.49], [5.47, 8.62, 28.76], [7.37, 1.5, 28.78], [7.51, 8.36, 48.42], [5.81, 10.06, 48.39], [5.81, 10.06, 46.05], [7.51, 8.36, 46.04], [7.51, 8.36, 43.66], [5.81, 10.06, 43.66], [5.81, 10.06, 41.26], [7.51, 8.36, 41.26], [7.51, 8.36, 38.86], [5.81, 10.06, 38.86], [5.81, 10.06, 36.46], [7.51, 8.36, 36.46], [7.51, 8.37, 34.08], [5.81, 10.06, 34.07], [5.8, 10.06, 31.72], [7.51, 8.37, 31.75], [0.72, 8.36, 48.42], [9.21, 10.06, 48.39], [9.21, 10.06, 46.05], [0.72, 8.36, 46.04], [0.72, 8.36, 43.66], [9.21, 10.06, 43.66], [9.21, 10.06, 41.26], [0.72, 8.36, 41.26], [0.72, 8.36, 38.86], [9.21, 10.06, 38.86], [9.21, 10.06, 36.46], [0.72, 8.36, 36.46], [0.72, 8.37, 34.08], [9.21, 10.06, 34.07], [9.2, 10.06, 31.67], [0.73, 8.36, 31.76], [4.12, 8.36, 48.42], [2.42, 10.06, 48.39], [2.42, 10.06, 46.05], [4.12, 8.36, 46.04], [4.12, 8.36, 43.66], [2.42, 10.06, 43.66], [2.42, 10.06, 41.26], [4.12, 8.36, 41.26], [4.12, 8.36, 38.86], [2.42, 10.06, 38.86], [2.42, 10.06, 36.46], [4.12, 8.36, 36.46], [4.11, 8.36, 34.08], [2.42, 10.06, 34.07], [2.44, 10.07, 31.7], [4.11, 8.35, 31.77], [7.51, 4.97, 48.42], [5.81, 6.66, 48.39], [5.81, 6.67, 46.05], [7.51, 4.97, 46.04], [7.51, 4.97, 43.66], [5.81, 6.67, 43.66], [5.81, 6.67, 41.26], [7.51, 4.97, 41.26], [7.51, 4.97, 38.86], [5.81, 6.67, 38.86], [5.81, 6.67, 36.46], [7.51, 4.97, 36.46], [7.51, 4.96, 34.08], [5.82, 6.66, 34.07], [5.82, 6.67, 31.71], [7.51, 4.96, 31.74], [0.72, 4.97, 48.42], [9.21, 6.66, 48.39], [9.21, 6.67, 46.05], [0.72, 4.97, 46.04], [0.72, 4.97, 43.66], [9.21, 6.67, 43.66], [9.21, 6.67, 41.26], [0.72, 4.97, 41.26], [0.72, 4.97, 38.86], [9.21, 6.67, 38.86], [9.21, 6.67, 36.46], [0.72, 4.97, 36.46], [0.72, 4.97, 34.08], [9.21, 6.66, 34.07], [9.2, 6.67, 31.72], [0.72, 4.98, 31.75], [4.12, 4.97, 48.42], [2.42, 6.66, 48.39], [2.42, 6.67, 46.05], [4.12, 4.97, 46.04], [4.12, 4.97, 43.66], [2.42, 6.67, 43.66], [2.42, 6.67, 41.26], [4.12, 4.97, 41.26], [4.12, 4.97, 38.86], [2.42, 6.67, 38.86], [2.42, 6.67, 36.46], [4.12, 4.97, 36.46], [4.12, 4.97, 34.08], [2.42, 6.66, 34.08], [2.42, 6.67, 31.71], [4.11, 4.97, 31.74], [7.51, 1.57, 48.42], [5.81, 3.27, 48.39], [5.81, 3.27, 46.05], [7.51, 1.57, 46.04], [7.51, 1.57, 43.66], [5.81, 3.27, 43.66], [5.81, 3.27, 41.26], [7.51, 1.57, 41.26], [7.51, 1.57, 38.86], [5.81, 3.27, 38.86], [5.81, 3.27, 36.46], [7.51, 1.57, 36.46], [7.51, 1.57, 34.08], [5.81, 3.27, 34.07], [5.81, 3.27, 31.7], [7.51, 1.58, 31.77], [0.72, 1.57, 48.42], [9.21, 3.27, 48.39], [9.21, 3.27, 46.05], [0.72, 1.57, 46.04], [0.72, 1.57, 43.66], [9.21, 3.27, 43.66], [9.21, 3.27, 41.26], [0.72, 1.57, 41.26], [0.72, 1.57, 38.86], [9.21, 3.27, 38.86], [9.21, 3.27, 36.46], [0.72, 1.57, 36.46], [0.72, 1.56, 34.07], [9.21, 3.27, 34.07], [9.22, 3.27, 31.71], [0.72, 1.57, 31.75], [4.12, 1.57, 48.42], [2.42, 3.27, 48.39], [2.42, 3.27, 46.05], [4.12, 1.57, 46.04], [4.12, 1.57, 43.66], [2.42, 3.27, 43.66], [2.42, 3.27, 41.26], [4.12, 1.57, 41.26], [4.12, 1.57, 38.86], [2.42, 3.27, 38.86], [2.42, 3.27, 36.46], [4.12, 1.57, 36.46], [4.12, 1.57, 34.08], [2.42, 3.27, 34.07], [2.42, 3.27, 31.72], [4.12, 1.58, 31.76]], "largest_force_eV_per_A": 0.062}, "run_times": ["structure search with the learned potential PET-MAD and D3 (240 atoms): 261 s on 16 vCPUs (Intel Xeon).", "r²SCAN+rVV10 potentials and edges of a bulk crystal in our DFT code, 2 runs (2 to 24 atoms): 4 to 32 s each on 16 vCPUs (AMD EPYC, Intel Xeon).", "HSE06 band edges of a bulk crystal in our DFT code (24 atoms): 33 s on 60 vCPUs (Intel Xeon).", "HSE06 band edges of a bulk crystal in our DFT code (2 atoms): 9 s on 16 vCPUs (AMD EPYC).", "r²SCAN+rVV10 relaxation of a slab in our DFT code, 3 runs (96 to 240 atoms): 81 to 1,649 s each on 16 vCPUs (AMD EPYC).", "r²SCAN+rVV10 single point of a slab in our DFT code, 3 runs (96 to 240 atoms): 37 to 855 s each on 16 vCPUs (AMD EPYC)."]}